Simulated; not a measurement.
{"formula": "Mg2Hf3Pt3", "space_group": "P6_3/mcm", "property": "Bader charges", "method": {"name": "r²SCAN, with Bader's analysis of the density", "program": "our DFT code", "known_error": "In our tests on over 100 crystals, our DFT code's and VASP's mean charges of an element differed by 0.01 e in the median, and by about 0.3 e at most, in perchlorates, where our DFT code's match a calculation with all the electrons."}, "notes": ["A Bader charge is not an oxidation state: in a salt it's usually smaller, and in an alloy it also counts how the atoms share the space.", "Our own script averages the atoms' charges, and gives any maximum of the density on a bond between two like atoms of a non-metal or metalloid to those atoms.", "Electrons between the atoms, as in an electride, count as an atom's unless the density has a maximum there.", "The values leave out spin–orbit coupling."], "values": {"mean_charges_e": {"Mg": 1.57, "Hf": 1.56, "Pt": -2.61}, "mean_basin_volumes_Å3": {"Mg": 5.5, "Hf": 15.5, "Pt": 29.8}}, "structure": {"cell": {"a": 7.944, "c": 5.362}, "sites": [["Mg", "4d", "1/3", "2/3", 0], ["Hf", "6g", 0.2495, 0, 0.25], ["Pt", "6g", 0.6086, 0, 0.25]], "relaxed_in": "r²SCAN", "starting_structure": "a guess, made by putting other elements into another crystal's structure, and relaxing or resizing it with learned potentials"}, "ground_state": {"method": "r²SCAN", "program": "our DFT code", "energy_above_hull_meV_per_atom": 0, "magnetic_order": "none"}, "run_times": {"this_property": ["Our DFT code, r²SCAN single point with Bader charges (16 atoms, 441 k-points): 95 s on 4 vCPUs (Intel Xeon)."]}}